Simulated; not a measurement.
{"property": "how strain changes a point defect's energies", "host": "germanium", "formula": "Ge", "defect": "Al on a site of Ge", "symbol": "Al_Ge", "method": "Plane-wave PAW DFT, in a supercell of 256 sites with one k-point away from Γ, Gaussian smearing of 0.01 eV and no symmetry, at 0 K and without vibrations, dispersion or spin–orbit coupling. Each charge starts from its own lowest site, structure and spin, which a search of many sites, rebonded shapes and random moves had found in r²SCAN and HSE06, without strain and with an older build. HSE06 relaxed the atoms to 0.005 eV/Å without strain, and to 0.01 at each strain of the series. DD-r²SCAN and r²SCAN each moved the atoms again, without strain. Each method has its own lattice and elastic constants, and its cutoff's middle is 390 eV in HSE06, 450 eV in DD-r²SCAN and 450 eV in r²SCAN. DD-r²SCAN is a dielectric-dependent global hybrid on r²SCAN, whose 5.8% of exact exchange is the inverse of r²SCAN's optical permittivity. Each relaxed cell was searched for lower electronic states. A strained one starts from the unstrained structure and magnetic order, so another form may come lower under strain. Dipoles come from the stress less the perfect supercell's, averaged over the defect's own symmetry. Charged formation energies have Kumagai and Oba's correction, with r²SCAN's static permittivity and its slope in the strain. Their dipoles take the band edge's own slope, in place of the program's estimated offset.", "known_error": "Against measurements, and as a share of their mean size, HSE06 missed the volumes of 12 dopants in Si, Ge, GaAs and diamond by 20% on average, the pressure shifts of 16 levels in Si, Ge, GaAs and InP by 19%, and the traceless dipoles of 6 defects in Si and diamond by 26%, with every clear sign right. Most of those levels' shifts are largely the band's own. No other host was checked, and so no oxide or nitride.", "definitions": "Strain and stress are positive in tension. The conventional cell's a lies along x and its b in the plane of x and y, and tensors are listed as xx, yy, zz, yz, xz and xy. The elastic dipole is minus the formation energy's slope in the strain, with the atoms' chemical potentials fixed. The relaxation volume is that energy's slope in the pressure, where 1 Å³ is 6.24 meV/GPa. It's the crystal's change of volume at a fixed number of sites. An atom's listed neighbours are only its nearest, and may leave out bonds that are over about a tenth longer. A charged defect's values depend on where its electrons go, and have the Fermi level tied to the valence band's top unless they name the conduction band. Where a strain splits either edge, dipoles and slopes take its mean, while the series takes the highest valence state and the lowest conduction one. Germanium's gap and conduction edge are taken at L, as in the real crystal, though a method can put Γ lower. Under biaxial strain the crystal is a film on the named plane with a free face, and under uniaxial stress a bar along the named direction with free sides, both by linear elasticity.", "notes": ["In this host relaxation volumes, and the slopes that follow from them, depend on the supercell's size. In r²SCAN a larger supercell changed 9 of 13 tested states' relaxation volumes in this host by 12 to 36%."], "host_crystal": {"space_group": "Fd-3m", "a_b_c_Å": {"HSE06": [5.686, 5.686, 5.686], "DD-r²SCAN": [5.667, 5.667, 5.667], "r²SCAN": [5.676, 5.676, 5.676]}, "volume_per_atom_Å3": {"HSE06": 22.98, "DD-r²SCAN": 22.75, "r²SCAN": 22.86}, "bulk_modulus_GPa": {"HSE06": 72, "DD-r²SCAN": 74, "r²SCAN": 72}, "elastic_constants_in_HSE06_GPa": {"C11": 128, "C12": 44, "C44": 68}, "band_gap_eV": {"HSE06": 0.74, "DD-r²SCAN": 0.67, "r²SCAN": 0.43}, "gap_under_pressure_meV_per_GPa": {"HSE06": 50.6, "DD-r²SCAN": 48.3, "r²SCAN": 46.5}, "dipole_to_add_per_unit_charge_for_the_conduction_band_in_HSE06_eV": [3.7, 3.7, 3.7, 0.0, 0.0, 0.0]}, "states": [{"charge": -1, "net_spin_μB": 0, "structure_in_HSE06": {"point_group_within_0.04_Å": "-43m", "in_words": "One Al has 4 Ge at 2.46 Å, and lies on a site of Ge, which in the perfect crystal has 4 neighbours at a mean 2.46 Å.", "nearest_atoms_Å": ["Al 0.00 0.00 0.00", "Ge 1.42 -1.42 -1.42", "Ge -1.42 1.42 -1.42", "Ge -1.42 -1.42 1.42", "Ge 1.42 1.42 1.42"]}, "Bader_charges_and_volumes_in_HSE06": "Al +1.90 e and 8.4 Å³", "elastic_dipole_eV": {"HSE06": [1.2, 1.2, 1.2, 0.0, 0.0, 0.0], "DD-r²SCAN": [1.2, 1.2, 1.2, 0.0, 0.0, 0.0], "r²SCAN": [1.0, 1.0, 1.0, 0.0, 0.0, 0.0]}, "relaxation_volume_Å3": {"HSE06": 2.7, "DD-r²SCAN": 2.5, "r²SCAN": 2.3}, "relaxation_volume_with_the_Fermi_level_at_the_conduction_band_Å3": {"HSE06": -5.4, "DD-r²SCAN": -5.2, "r²SCAN": -5.1}, "slopes_of_the_formation_energy": {"meV_per_%_of_biaxial_strain": {"(0 0 1)": {"HSE06": -16, "DD-r²SCAN": -15, "r²SCAN": -14}}, "meV_per_%_of_strain_under_uniaxial_stress": {"[1 1 0]": {"HSE06": -8, "DD-r²SCAN": -7, "r²SCAN": -7}}}}], "agreement_of_the_methods": "Each of the defect's volumes and slopes has 3 methods. Of the 3 that aren't close to zero, they agree on every sign, and their range is a median 13% of the largest size.", "series_in_HSE06": {"hydrostatic_pressure": {"volume_change_%": [-1.5, 0.0, 1.5], "pressure_GPa": [1.13, 0.0, -1.04], "band_gap_eV": [0.796, 0.74, 0.686], "charge_-1": {"change_in_formation_energy_meV": [18, 0, -18], "mean_distance_from_Al_to_its_4_nearest_Ge_Å": [2.445, 2.457, 2.47]}}, "biaxial_strain_on_(0 0 1)": {"strain_%": [-2.0, -1.0, 0.0, 1.0, 2.0], "stress_GPa": [-3.05, -1.47, 0.0, 1.36, 2.62], "volume_change_per_unit_strain": 1.3, "band_gap_eV": [0.715, 0.735, 0.74, 0.598, 0.45], "rise_of_the_valence_top_beyond_its_mean_slope_meV": [101, 48, 0, 91, 179], "what_spin–orbit_coupling_would_add_to_that_rise_meV": [1, 0, 0, -35, -54], "charge_-1": {"change_in_formation_energy_meV": [-73, -33, 0, -107, -213], "mean_distance_from_Al_to_its_4_nearest_Ge_Å": [2.436, 2.447, 2.457, 2.468, 2.479]}}, "uniaxial_stress_along_[1 1 0]": {"strain_%": [-1.0, 0.0, 1.0], "stress_GPa": [-1.42, 0.0, 1.35], "volume_change_per_unit_strain": 0.64, "band_gap_eV": [0.639, 0.74, 0.616], "rise_of_the_valence_top_beyond_its_mean_slope_meV": [68, 0, 44], "what_spin–orbit_coupling_would_add_to_that_rise_meV": [-27, 0, -12], "charge_-1": {"change_in_formation_energy_meV": [-61, 0, -52], "mean_distance_from_Al_to_its_4_nearest_Ge_Å": [2.452, 2.457, 2.463]}}}, "run_times": ["HSE06 relaxation and search for lower states of the perfect supercell, in the DFT code (256 atoms): 84 s on one H200.", "HSE06 relaxation and search for lower states, in the DFT code (256 atoms): 88 s on one H200.", "HSE06 relaxations and searches for lower states under strain of the perfect supercell, in the DFT code, 3 runs (256 atoms): 146 to 266 s each on one H200.", "HSE06 relaxations and searches for lower states under strain, in the DFT code (256 atoms): 581 s on one H200.", "DD-r²SCAN relaxation and search for lower states of the perfect supercell, in the DFT code (256 atoms): 108 s on one H200.", "DD-r²SCAN relaxation and search for lower states, in the DFT code (256 atoms): 95 s on one H200.", "r²SCAN relaxation and search for lower states of the perfect supercell, in the DFT code (256 atoms): 252 s on 32 vCPUs (AMD EPYC).", "r²SCAN relaxation and search for lower states, in the DFT code (256 atoms): 441 s on 32 vCPUs (AMD EPYC)."]}